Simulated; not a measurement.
{"title": "Ordered monolayers of R–SiMe₂(NMe₂) (R = 11-hydroxyundecyl) on α-quartz SiO₂(0001) with 9.7 geminal silanols per nm²", "method": "Plane-wave PAW DFT in VASP 6.6.1, at 0 K with no vibrations. rev-vdW-DF2 relaxed the structures, and r²SCAN+rVV10, optB88-vdW and BEEF-vdW are single points on those. The three vdW-DFs use VASP's recommended PAW datasets at 500 eV, and r²SCAN+rVV10 harder ones at 600 eV. The single points have real-space projectors, a dipole correction and on a metal a finer mesh of k-points than the relaxations. Smearing is Gaussian, of 0.15 eV on a metal and otherwise 0.03, and energies are extrapolated to none. At each density, rigid molecules with extended chains were packed from random starts, the learned potential PET-MAD-S with D3 relaxed and varied the best of those, and DFT relaxed the lowest few. The free molecule is the lowest of up to four conformers, with its chain extended.", "known_errors": "This kind of calculation missed our marks against measured monolayers, each of which was compared at its measured density, or else at the one with the lowest energy per molecule. For 33 layers the change of work function was off by 0.5 to 0.6 eV (69 to 87%, by the functional), mostly too negative, which is about as poor as guessing one value. Only 8 of those were measured from a clean face, and there rev-vdW-DF2 was off by 0.4 eV (56%). The tilts of 22 were off by 23° (109%), mostly too large. The thicknesses of 13 were off by 18%, and the densities of 18 by 19%, both mostly too small. The energies are unchecked. A second, harder search of 55 random layers found a packing over 0.1 eV lower for 3 of them, by up to 0.3 eV (16%). It moved their changes of work function, which depend strongly on the packing, by about 0.14 eV (12%) on average, and by up to 1.6 eV. Finer k-points moved 16 layers' energies by at most 0.02 eV (0.3% on average). The layer is a perfect crystal with at most three molecules in its cell, on a flat face. So small a cell can space the heads unevenly, which overstates a layer's crowding. A real layer has disordered chains, domains and pinholes, and may rebuild the face, as thiolates do on Cu, Ag and Au by binding adatoms. The search started from the stated form of the head, with acidic protons free to move, so another form may be lower. No barrier to forming the layer, or to its falling apart, was calculated. The energies leave out the entropy that a gas loses on binding, and any solvent, so they don't by themselves say which density forms. ", "face": {"name": "α-quartz SiO₂(0001) with 9.7 geminal silanols per nm²", "made": "The slab was cut from the bulk crystal, with five planes of Si. Its lowest layers are held at the bulk's places, and their cut bonds are capped with OH. Its top was annealed with the learned potential PET-MAD-S 1.6, and r²SCAN+rVV10 then chose among several forms. It keeps the lattice constants of r²SCAN+rVV10, and was relaxed again in each layer's own cell."}, "molecule": {"formula": "C₁₅H₃₅NOSi", "smiles": "CN(C)[Si](C)(C)CCCCCCCCCCCO", "R": "11-hydroxyundecyl"}, "equation": "O–H* + R–SiMe₂(NMe₂) → O–SiMe₂R* + HNMe₂", "notation": "* marks what is on the face, and a negative energy is downhill from the clean face and the gas. A tilt is from the face's normal, and the thickness runs from the clean face's highest atom to each molecule's highest, both other than H, and is averaged over the cell's molecules. The change of work function is that of the vacuum level over the face, against that under the slab. It leaves out band bending.", "layers": [{"molecules_per_nm²": 3.25, "area_per_molecule_Å²": 30.8, "molecules_in_the_cell": 2, "k_points": "2×2", "energy_of_the_equation_per_molecule_eV": {"rev-vdW-DF2": -1.04, "r²SCAN+rVV10": -1.15, "optB88-vdW": -1.56, "BEEF-vdW": -0.69}, "energy_per_area_in_rev-vdW-DF2_eV_per_nm²": -3.4, "change_of_work_function_eV": {"rev-vdW-DF2": -0.93, "r²SCAN+rVV10": -0.93, "optB88-vdW": -0.93, "BEEF-vdW": -0.92}, "tilt_of_each_tail_degrees": [50, 53], "thickness_Å": 11.8, "gauche_bonds_within_the_cell's_tails": 0, "each_molecule's_bonds_to_the_face_Å": ["Si–O 1.69", "Si–O 1.69"], "packings_relaxed_with_the_potential": 80, "DFT's_other_packings_above_it_eV_per_molecule": [0.14, 0.16]}, {"molecules_per_nm²": 2.44, "area_per_molecule_Å²": 41.0, "molecules_in_the_cell": 2, "k_points": "2×2", "energy_of_the_equation_per_molecule_eV": {"rev-vdW-DF2": -1.25, "r²SCAN+rVV10": -1.3, "optB88-vdW": -1.76, "BEEF-vdW": -1.2}, "energy_per_area_in_rev-vdW-DF2_eV_per_nm²": -3.1, "change_of_work_function_eV": {"rev-vdW-DF2": -1.26, "r²SCAN+rVV10": -1.26, "optB88-vdW": -1.26, "BEEF-vdW": -1.25}, "tilt_of_each_tail_degrees": [60, 60], "thickness_Å": 9.6, "gauche_bonds_within_the_cell's_tails": 1, "each_molecule's_bonds_to_the_face_Å": ["Si–O 1.70", "Si–O 1.70"], "packings_relaxed_with_the_potential": 80, "DFT's_other_packings_above_it_eV_per_molecule": [0.04, 0.17]}, {"molecules_per_nm²": 1.95, "area_per_molecule_Å²": 51.3, "molecules_in_the_cell": 2, "k_points": "2×2", "energy_of_the_equation_per_molecule_eV": {"rev-vdW-DF2": -1.26, "r²SCAN+rVV10": -1.33, "optB88-vdW": -1.75, "BEEF-vdW": -1.23}, "energy_per_area_in_rev-vdW-DF2_eV_per_nm²": -2.5, "change_of_work_function_eV": {"rev-vdW-DF2": -0.69, "r²SCAN+rVV10": -0.68, "optB88-vdW": -0.68, "BEEF-vdW": -0.68}, "tilt_of_each_tail_degrees": [69, 63], "thickness_Å": 8.0, "gauche_bonds_within_the_cell's_tails": 0, "each_molecule's_bonds_to_the_face_Å": ["Si–O 1.70", "Si–O 1.70"], "packings_relaxed_with_the_potential": 80, "DFT's_other_packings_above_it_eV_per_molecule": [0.05, 0.07]}], "between_the_densities": {"molecules_per_nm²_with_the_lowest_energy_per_molecule": {"rev-vdW-DF2": 1.95, "r²SCAN+rVV10": 1.95, "optB88-vdW": 2.44, "BEEF-vdW": 1.95}, "one_density_is_within_0.05_eV_of_the_lowest_in_every_method": true, "energy_of_each_added_molecule_eV": {"from 1.95 to 2.44 per nm²": {"rev-vdW-DF2": -1.2, "r²SCAN+rVV10": -1.2, "optB88-vdW": -1.8, "BEEF-vdW": -1.1}, "from 2.44 to 3.25 per nm²": {"rev-vdW-DF2": -0.4, "r²SCAN+rVV10": -0.7, "optB88-vdW": -1.0, "BEEF-vdW": 0.8}}, "note": "An added molecule's energy is a small difference between two layers, which magnifies their errors several times."}, "structure_of_one_layer": {"molecules_per_nm²": 2.44, "cell_Å": [[1.84, -9.56, 0.0], [8.279, 1.593, 0.0], [0.0, 0.0, 48.0]], "atoms_Å": ["Si 5.03 -3.81 2.10 held", "O 6.00 -2.67 2.70 held", "O 4.65 -4.84 3.29 held", "Si 3.38 -5.63 3.89 held", "O 7.56 -3.87 4.50", "O 2.67 -4.83 5.11", "Si 7.24 -4.90 5.72", "O 5.74 -4.70 6.31", "O 8.32 -4.68 6.91", "Si 5.03 -3.82 7.49", "O 6.06 -2.67 7.97", "O 9.32 -6.26 8.84", "Si 3.38 -5.51 9.41", "O 5.82 -4.74 1.00 held", "H 5.52 -5.67 1.01 held", "O 3.86 -2.91 1.44 held", "H 2.95 -3.18 1.19 held", "O 7.41 -6.59 10.69", "O 7.60 -3.80 9.95", "H 7.08 -4.60 10.15", "Si 5.95 -8.59 2.10 held", "O 6.92 -7.45 2.70 held", "O 3.73 -0.06 3.29 held", "Si 2.46 -0.85 3.89 held", "O 6.63 0.91 4.50", "O 1.79 -0.01 5.12", "Si 6.33 -0.12 5.74", "O 4.88 0.14 6.43", "O 7.46 0.10 6.90", "Si 6.02 -8.48 7.56", "O 7.07 -7.39 8.15", "O 8.32 -1.59 8.81", "Si 2.50 -0.76 9.34", "O 4.90 0.03 1.00 held", "H 4.60 -0.89 1.01 held", "O 4.78 -7.69 1.44 held", "H 3.87 -7.96 1.19 held", "O 6.14 -1.50 10.33", "H 5.15 -1.63 10.28", "O 7.11 0.96 9.83", "H 6.65 0.11 10.09", "Si 0.43 -2.22 2.10 held", "O 1.40 -1.08 2.70 held", "O 8.33 -1.65 3.29 held", "Si 7.06 -2.45 3.89 held", "O 2.93 -2.29 4.50", "O 6.36 -1.61 5.10", "Si 2.60 -3.33 5.71", "O 1.11 -3.14 6.33", "O 3.69 -3.12 6.90", "Si 0.46 -2.25 7.53", "O 1.59 -1.21 8.05", "O 4.69 -4.73 8.79", "Si 7.01 -2.44 9.28", "O 1.22 -3.15 1.00 held", "H 0.92 -4.08 1.01 held", "O 7.54 0.27 1.44 held", "H 6.63 0.01 1.19 held", "O 2.71 -4.47 10.50", "O 3.36 -1.95 10.05", "H 3.03 -2.89 10.15", "Si 1.35 -7.00 2.10 held", "O 2.32 -5.86 2.70 held", "O 9.25 -6.43 3.29 held", "Si 7.98 -7.23 3.89 held", "O 3.89 -7.06 4.47", "O 7.30 -6.41 5.12", "Si 3.59 -8.06 5.72", "O 2.14 -7.78 6.40", "O 4.72 -7.78 6.87", "Si 1.39 -6.91 7.57", "O 2.35 -5.73 8.15", "O 3.68 0.23 8.85", "Si 8.14 -7.24 9.39", "O 2.14 -7.93 1.00 held", "H 1.84 -8.86 1.01 held", "O 8.46 -4.51 1.44 held", "H 7.55 -4.77 1.19 held", "O 1.49 0.03 10.37", "H 0.53 -0.22 10.27", "O 3.90 -6.84 10.15", "H 3.51 -7.75 10.17", "Si 2.29 -4.37 12.15", "C 2.09 -6.10 12.80", "C 0.71 -3.37 12.21", "C 3.70 -3.48 13.05", "C 3.39 -2.08 13.61", "C 2.53 -2.11 14.88", "C 1.92 -0.75 15.22", "C 2.83 0.17 16.03", "C 2.25 1.58 16.15", "C 2.93 2.47 17.20", "C 2.35 3.88 17.23", "C 2.83 4.73 18.40", "C 2.25 6.14 18.38", "C 2.67 6.99 19.57", "O 2.12 8.32 19.53", "H 3.05 -6.65 12.75", "H 1.76 -6.09 13.85", "H 1.35 -6.66 12.20", "H 0.80 -2.44 11.64", "H 0.44 -3.10 13.24", "H -0.13 -3.95 11.79", "H 4.02 -4.14 13.88", "H 4.56 -3.43 12.36", "H 2.87 -1.48 12.84", "H 4.34 -1.55 13.82", "H 1.72 -2.85 14.75", "H 3.13 -2.49 15.72", "H 0.98 -0.89 15.80", "H 1.62 -0.24 14.28", "H 3.84 0.22 15.58", "H 2.98 -0.26 17.04", "H 1.17 1.51 16.41", "H 2.29 2.08 15.16", "H 4.02 2.51 17.00", "H 2.83 1.99 18.20", "H 1.24 3.81 17.27", "H 2.58 4.39 16.28", "H 3.94 4.78 18.39", "H 2.55 4.24 19.35", "H 2.56 6.66 17.45", "H 1.15 6.08 18.36", "H 2.38 6.48 20.51", "H 3.76 7.12 19.59", "H 1.15 8.24 19.60", "Si 7.27 -7.00 12.33", "C 8.84 -7.78 12.99", "C 5.89 -8.25 12.51", "C 6.84 -5.35 13.12", "C 7.18 -5.04 14.58", "C 6.79 -3.60 14.93", "C 7.43 -2.98 16.17", "C 6.96 -1.53 16.35", "C 7.57 -0.76 17.52", "C 7.01 0.66 17.60", "C 7.72 1.57 18.61", "C 7.17 3.00 18.60", "C 7.90 3.94 19.56", "C 7.36 5.37 19.49", "O 8.08 6.29 20.33", "H 9.77 -7.28 12.67", "H 8.82 -7.75 14.10", "H 8.91 -8.84 12.70", "H 4.95 -7.87 12.09", "H 5.74 -8.50 13.57", "H 6.14 -9.19 11.99", "H 7.31 -4.58 12.48", "H 5.75 -5.22 12.96", "H 8.26 -5.18 14.75", "H 6.67 -5.75 15.27", "H 7.04 -2.95 14.06", "H 5.69 -3.53 15.03", "H 8.53 -3.01 16.08", "H 7.17 -3.57 17.07", "H 5.86 -1.51 16.44", "H 7.19 -0.97 15.41", "H 8.67 -0.73 17.41", "H 7.37 -1.29 18.47", "H 5.93 0.61 17.85", "H 7.07 1.13 16.60", "H 8.80 1.60 18.37", "H 7.63 1.15 19.62", "H 6.09 2.98 18.85", "H 7.23 3.41 17.57", "H 7.79 3.57 20.59", "H 8.98 3.96 19.33", "H 7.48 5.77 18.47", "H 6.28 5.39 19.73", "H 8.00 5.99 21.26"]}, "run_times": ["rev-vdW-DF2 relaxation of a molecule in VASP, with the learned potential PET-MAD-S choosing the steps, 4 runs (53 atoms): 530 to 924 s each on 32 vCPUs (AMD EPYC, Intel Xeon).", "single points of a molecule in VASP, in rev-vdW-DF2, optB88-vdW, BEEF-vdW (53 atoms): 511 s on 32 vCPUs (Intel Xeon).", "single points of a molecule in VASP, in r²SCAN+rVV10 (53 atoms): 487 s on 32 vCPUs (Intel Xeon).", "rev-vdW-DF2 relaxation of a molecule in VASP, with the learned potential PET-MAD-S choosing the steps (10 atoms): 458 s on 8 vCPUs (AMD EPYC).", "single points of a molecule in VASP, in rev-vdW-DF2, optB88-vdW, BEEF-vdW (10 atoms): 708 s on 8 vCPUs (AMD EPYC).", "single points of a molecule in VASP, in r²SCAN+rVV10 (10 atoms): 599 s on 8 vCPUs (AMD EPYC).", "search over packings with the learned potential PET-MAD-S and D3, 3 runs (149 to 191 atoms): 1,397 to 2,783 s each on 32 vCPUs (AMD EPYC).", "rev-vdW-DF2 relaxation in VASP, with the learned potential PET-MAD-S choosing the steps, 16 runs (63 to 191 atoms): 798 to 2,913 s each on 32 vCPUs (AMD EPYC, Intel Xeon).", "single points in VASP, in rev-vdW-DF2, optB88-vdW, BEEF-vdW, 6 runs (63 to 191 atoms): 697 to 1,158 s each on 32 vCPUs (AMD EPYC, Intel Xeon).", "single points in VASP, in r²SCAN+rVV10, 6 runs (63 to 191 atoms): 601 to 2,072 s each on 32 vCPUs (AMD EPYC, Intel Xeon).", "single points in VASP, in rev-vdW-DF2, with spin, 3 runs (149 to 191 atoms): 655 to 1,842 s each on 32 vCPUs (AMD EPYC, Intel Xeon)."]}